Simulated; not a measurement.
{"series": "Selective deposition: each precursor on a layer of benzaldehyde on bare Mo(110)", "what_changes": "the precursor", "about": "These values are gathered from the members' own records, and the series may have further members that aren't given here. A pair of members is compared in the methods that have both. The methods disagree on it if two put it in opposite orders, each by more than any stated margin, and it's otherwise too close to tell if one is within that margin. Signs are counted likewise. A percentage is null where the mean size is within the margin. Agreement between methods doesn't show that they're right.", "quantities": [{"quantity": "the whole precursor's adsorption energy on the full layer, in eV", "methods_and_checks": ["Plane-wave PAW DFT on slabs in the DFT code. Learned potentials proposed the structures, r²SCAN+rVV10 converged them, and any other method is a single point on those. Energies have no zero-point terms. Each member has the fastest of its searched reactions, by transition-state theory at 250 °C and 10 Pa, so the sort can change along the series. A product can fall back until its by-product leaves, or until a further step uses it up, which is assumed to take a second. An H atom that splits off an arriving molecule on a metal is assumed not to return. The layer is one packing in a small periodic cell, on an ideal slab, and a missing molecule repeats in every cell. A real layer has a range of gaps, and boundaries and dirt, and can spread aside to make room. A co-reactant can also change it, as by hydrolysing a silane's remaining ligands. So these numbers don't say whether a real film grows. No barrier in a layer has been checked against a measurement. Forty cases on layers were searched again, from another seed and with twice the effort. In r²SCAN+rVV10, 76 bound states moved by 0.06 eV on average (5% of the binding), and three were lower by 0.2 to 0.9 eV. 126 reactions' tops moved by 0.15 eV (13% of their mean distance from the gas's level): 12 were lower by 0.2 to 1.3 eV, and 14 higher by 0.2 to 1.0. So the fastest rate at 250 °C moved over a hundredfold on 17 of 75 faces. Both searches share their potentials and their rules for sites, and can miss the same path. These are calculated steps on ideal slabs, and no forecast of whether or where a film grows, even where the methods agree. A rule that we built on such steps called 22 of 50 published cases of selective deposition rightly (44%), where always saying “no selectivity” gets 25."], "members": [{"member": "Mo(CO)₆ [hexacarbonylmolybdenum]", "r²SCAN+rVV10": -0.79, "rev-vdW-DF2": -0.54, "optB88-vdW": -0.74}, {"member": "MoCl₅ [molybdenum pentachloride]", "r²SCAN+rVV10": -3.01, "rev-vdW-DF2": -2.28, "optB88-vdW": -2.43}, {"member": "MoO₂Cl₂ [dichlorodioxomolybdenum]", "r²SCAN+rVV10": -2.73, "rev-vdW-DF2": -2.24, "optB88-vdW": -2.2}], "agreement": {"margin": 0.1, "all methods": {"on_each_member's_sign": {"agree": 3, "disagree": 0}, "on_each_pair's_order": {"agree": 2, "disagree": 0, "too_close_to_tell": 1}}, "rev-vdW-DF2 against r²SCAN+rVV10": {"on_each_member's_sign": {"agree": 3, "disagree": 0}, "on_each_pair's_order": {"agree": 2, "disagree": 0, "too_close_to_tell": 1}, "mean_difference": 0.49, "mean_absolute_difference_as_percent_of_the_mean_size": 22.5, "mean_absolute_difference_in_changes_between_members_as_percent_of_their_mean_size": 21.6}, "optB88-vdW against r²SCAN+rVV10": {"on_each_member's_sign": {"agree": 3, "disagree": 0}, "on_each_pair's_order": {"agree": 3, "disagree": 0}, "mean_difference": 0.387, "mean_absolute_difference_as_percent_of_the_mean_size": 17.8, "mean_absolute_difference_in_changes_between_members_as_percent_of_their_mean_size": 23.9}}}, {"quantity": "the whole precursor's adsorption energy on the layer with one molecule missing, in eV", "methods_and_checks": ["Plane-wave PAW DFT on slabs in the DFT code. Learned potentials proposed the structures, r²SCAN+rVV10 converged them, and any other method is a single point on those. Energies have no zero-point terms. Each member has the fastest of its searched reactions, by transition-state theory at 250 °C and 10 Pa, so the sort can change along the series. A product can fall back until its by-product leaves, or until a further step uses it up, which is assumed to take a second. An H atom that splits off an arriving molecule on a metal is assumed not to return. The layer is one packing in a small periodic cell, on an ideal slab, and a missing molecule repeats in every cell. A real layer has a range of gaps, and boundaries and dirt, and can spread aside to make room. A co-reactant can also change it, as by hydrolysing a silane's remaining ligands. So these numbers don't say whether a real film grows. No barrier in a layer has been checked against a measurement. Forty cases on layers were searched again, from another seed and with twice the effort. In r²SCAN+rVV10, 76 bound states moved by 0.06 eV on average (5% of the binding), and three were lower by 0.2 to 0.9 eV. 126 reactions' tops moved by 0.15 eV (13% of their mean distance from the gas's level): 12 were lower by 0.2 to 1.3 eV, and 14 higher by 0.2 to 1.0. So the fastest rate at 250 °C moved over a hundredfold on 17 of 75 faces. Both searches share their potentials and their rules for sites, and can miss the same path. These are calculated steps on ideal slabs, and no forecast of whether or where a film grows, even where the methods agree. A rule that we built on such steps called 22 of 50 published cases of selective deposition rightly (44%), where always saying “no selectivity” gets 25."], "members": [{"member": "Mo(CO)₆ [hexacarbonylmolybdenum]", "r²SCAN+rVV10": -5.12, "rev-vdW-DF2": -4.49, "optB88-vdW": -4.23}, {"member": "MoCl₅ [molybdenum pentachloride]", "note": "No sound bound state of the whole precursor was found, but a pose reacted as DFT relaxed it."}, {"member": "MoO₂Cl₂ [dichlorodioxomolybdenum]", "r²SCAN+rVV10": -4.97, "rev-vdW-DF2": -4.43, "optB88-vdW": -4.43}], "agreement": {"margin": 0.1, "all methods": {"on_each_member's_sign": {"agree": 2, "disagree": 0}, "on_each_pair's_order": {"agree": 0, "disagree": 1}}, "rev-vdW-DF2 against r²SCAN+rVV10": {"on_each_member's_sign": {"agree": 2, "disagree": 0}, "on_each_pair's_order": {"agree": 0, "disagree": 0, "too_close_to_tell": 1}, "mean_difference": 0.585, "mean_absolute_difference_as_percent_of_the_mean_size": 11.6, "mean_absolute_difference_in_changes_between_members_as_percent_of_their_mean_size": 60.0}, "optB88-vdW against r²SCAN+rVV10": {"on_each_member's_sign": {"agree": 2, "disagree": 0}, "on_each_pair's_order": {"agree": 0, "disagree": 1}, "mean_difference": 0.715, "mean_absolute_difference_as_percent_of_the_mean_size": 14.2, "mean_absolute_difference_in_changes_between_members_as_percent_of_their_mean_size": 233.3}}}]}